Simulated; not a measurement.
{"material": "P6₃mc BeO(10-10) on C2/c CaAl₄O₇(100)", "family": "junctions of semiconductors and insulators", "design": {"substrate": "CaAl4O7", "film": "BeO", "fit": 1}, "method": "One abrupt interface between two stoichiometric slabs in vacuum, at 0 K, with the film strained to the substrate. Indices are on the axes of each space group's standard setting. Each crystal was relaxed beforehand in r²SCAN+rVV10 in VASP. The learned potential PET-MAD ranked its faces and endings, and with D3 chose the arrangement, and but for magnetic metals and some other magnets set the film's thinning and inner displacements and each slab's far face, which DFT holds as they are. r²SCAN+rVV10 in our DFT code (PAW, 480 eV, dipole correction) relaxed up to 6 Å on each side of the interface, and the same atoms of each slab alone, for up to three pairs of endings. The values are those of the pair with the highest work of separation less the cost of its two cuts, which is the potential's less what the bare slabs gain in DFT. Band edges are those of the unstrained bulk crystals in HSE06, plus any spin–orbit shift from r²SCAN in VASP, lined up by the atoms' potentials in each slab's middle, and followed to the interface along any field there.", "check_against_measurements": {"summary": "The valence offsets were compared with published measurements on 103 pairs, whatever face was measured, and the conduction offsets on 40, many of them derived from measured gaps. They were 0.91 and 0.93 eV off (root mean square). Half of the valence offsets were within 0.38 eV, but 19 missed by over 1 eV, and the worst by 3.9 eV. Sorted afterwards, those with a face that is said to be made neutral by a partly filled plane, or with a warning of a field, did no better than predicting no change, and those with a gap of over 6 eV were about 1.2 eV off. The work and the dipole are unchecked. About a fifth of the library was added after this comparison: most of its magnets, ordered alloys and semimetals, every crystal of over 24 atoms, and those with Pr, Nd or a noble gas.", "properties": {"valence offset": {"bar": "missed, with a mean error in a change of 0.92 eV, against a bar of 0.35 and 1.76 for predicting no change", "least_change_taken_as_resolved": "0.95 eV"}, "conduction offset": {"bar": "missed, with a mean error in a change of 0.70 eV, against a bar of 0.35 and 1.42 for predicting no change", "least_change_taken_as_resolved": "0.95 eV"}}}, "warnings": ["Nothing tests how far the two crystals would react in time, or whether this interface could be grown. Other faces, endings or oxygen contents can give very different values."], "caution": "Some of these results are doubtful; see the notes after them.", "substrate": {"formula": "CaAl4O7", "space_group": "C2/c", "lattice_lengths_A": [12.825, 8.862, 5.441], "face": "(100)", "cells_in_the_ending": 1, "outer_planes_before_relaxing": "CaO, Al₂O₄ at 1.4 Å, Al₂ at 2.0 Å, O₂ at 2.4 Å (the cut goes through a plane of Ca₂O₂, and leaves it partly filled, with CaO)", "on_the_relaxed_bare_face": "each element's outermost atom lies at a depth of 0.0 Å for O, 0.4 Å for Ca and 1.1 Å for Al", "hse06_gap_eV": 5.88, "r2scan_rvv10_gap_without_spin_orbit_coupling_eV": 4.73, "spin_orbit_coupling_included": false, "bare_ionisation_energy_eV": 6.98, "bare_electron_affinity_eV": 1.1}, "film": {"formula": "BeO", "space_group": "P6_3mc", "lattice_lengths_A": [2.689, 2.689, 4.366], "face": "(10-10)", "cells_in_the_ending": 1, "outer_planes_before_relaxing": "BeO, BeO at 0.8 Å, BeO at 2.3 Å", "on_the_relaxed_bare_face": "each element's outermost atom lies at a depth of 0.0 Å for O and 0.2 Å for Be", "note": "The lattice lengths are the unstrained crystal's, and the bare levels the strained film's.", "hse06_gap_eV": 9.59, "r2scan_rvv10_gap_without_spin_orbit_coupling_eV": 8.51, "spin_orbit_coupling_included": false, "bare_ionisation_energy_eV": 8.52, "bare_electron_affinity_eV": -1.08}, "fit": "4 cells of BeO(10-10) on 1 of CaAl₄O₇(100), with [1-210] along [001], in 48.2 Å² and 184 atoms; the film is strained by +1.5% and +1.2% in the plane and −0.6% along its normal", "values": {"valence_offset_eV": 0.07, "conduction_offset_eV": 3.79, "work_of_separation_J_per_m2": 1.12, "shortest_distance_across_A": 1.6, "interface_dipole_eV": 1.61, "alignment": "between types I and II, as the two valence edges are nearly level"}, "standard_errors": {}, "definitions": {"valence_offset_eV": "The film's valence edge less the substrate's.", "conduction_offset_eV": "The film's conduction edge less the substrate's.", "work_of_separation_J_per_m2": "The energy to part the interface into two relaxed slabs, with the film still strained.", "shortest_distance_across_A": "The shortest distance between an atom of the substrate and one of the film.", "interface_dipole_eV": "How far joining raises the film's levels against the substrate's, from where a common vacuum level puts them."}, "search": ["the learned potential PET-MAD, with D3's dispersion, relaxed 32 placings, and has a work of separation of 1.21 J/m² for this one", "CaAl₄O₇ ends, before relaxing and in one cell of its face, in CaO, Al₂O₄ at 1.4 Å, Al₂ at 2.0 Å, O₂ at 2.4 Å (the cut goes through a plane of Ca₂O₂, and leaves it partly filled, with CaO)", "BeO ends, before relaxing and in one cell of its face, in BeO, BeO at 0.8 Å, BeO at 2.3 Å"], "other_endings": [], "bonding": "shortest distance across 1.60 Å (Be–O, the film's atom first); contacts within 1.17 times their covalent radii and 0.7 Å of both atoms' shortest: Be–O 2.1 per nm² at 1.60 Å, O–Ca 4.1 per nm² at 2.27–2.39 Å, Be–Ca 2.1 per nm² at 2.65 Å", "structure": {"cell_A": [[5.441, 0.0, 0.0], [0.0, 8.862, 0.0], [0.0, 0.0, 48.0]], "symbols": "Ca O O O O O Al Al Al Al O O O O Al Al Al Al O O O O Ca Ca O O O O O O Al Al Al Al O O O O Al Al Al Al O O O O Ca Ca O O O O O O Al Al Al Al O O O O Al Al Al Al O O O O Ca O Be O Be O Be O Be O Be O Be O Be O Be O Be O Be O Be O Be O Be O Be O Be O Be O Be O Be O Be O Be O Be O Be O Be O Be O Be O Be O Be O Be O Be O Be O Be O Be O Be O Be O Be O Be O Be O Be O Be O Be O Be O Be O Be O Be O Be O Be O Be O Be O Be O Be O Be O Be O Be O Be O Be O Be O", "substrate_atoms": 72, "positions_from_the_learned_potential_A": [[4.06, 6.54, 7.62], [3.19, 8.64, 7.21], [0.12, 5.06, 8.26], [3.0, 4.48, 8.03], [2.23, 6.87, 8.9], [4.98, 2.26, 8.09], [1.89, 8.49, 8.47], [4.22, 0.77, 8.28], [1.7, 5.21, 8.88], [4.45, 3.76, 8.68], [0.09, 8.49, 8.93], [2.78, 0.88, 9.36], [1.53, 4.71, 10.57], [4.25, 3.86, 10.52], [0.11, 8.08, 10.81], [2.83, 0.8, 11.1], [5.41, 4.89, 11.42], [2.74, 3.84, 11.5], [4.89, 6.55, 11.32], [2.26, 2.24, 11.82], [1.69, 8.39, 11.5], [4.46, 0.39, 11.53], [0.4, 1.71, 12.95], [3.12, 7.16, 12.95], [0.4, 4.14, 12.95], [3.12, 4.72, 12.95], [1.82, 0.47, 14.36], [4.54, 8.4, 14.36], [4.12, 2.26, 14.41], [1.4, 6.6, 14.41], [3.6, 3.91, 14.43], [0.88, 4.95, 14.43], [3.44, 0.77, 14.96], [0.72, 8.1, 14.96], [2.04, 3.93, 15.32], [4.76, 4.94, 15.32], [3.33, 0.5, 16.73], [0.61, 8.36, 16.73], [1.93, 3.66, 17.09], [4.65, 5.2, 17.09], [1.76, 0.52, 17.62], [4.48, 8.34, 17.62], [1.25, 2.17, 17.63], [3.97, 6.69, 17.63], [3.54, 3.96, 17.68], [0.82, 4.9, 17.68], [2.24, 6.14, 19.09], [4.96, 2.73, 19.09], [2.24, 8.57, 19.09], [4.96, 0.29, 19.09], [3.69, 4.91, 20.48], [0.91, 4.05, 20.47], [0.46, 6.75, 20.66], [3.09, 2.17, 20.21], [5.39, 8.4, 20.64], [2.65, 0.56, 20.56], [5.27, 5.23, 21.16], [2.54, 3.64, 20.87], [3.87, 8.65, 21.57], [1.18, 0.44, 21.59], [5.27, 4.94, 23.04], [2.61, 3.67, 22.59], [3.56, 8.19, 23.29], [0.85, 0.72, 23.37], [3.48, 4.92, 23.49], [1.13, 3.69, 23.6], [3.04, 6.55, 23.18], [0.26, 2.29, 23.5], [5.12, 8.44, 23.98], [2.27, 0.09, 24.26], [1.06, 6.73, 24.42], [2.19, 4.55, 24.73], [0.89, 7.16, 40.58], [0.89, 8.65, 40.79], [4.97, 0.36, 40.18], [4.97, 2.04, 40.13], [4.97, 7.04, 38.5], [4.97, 8.68, 38.52], [0.89, 0.36, 37.79], [0.89, 2.04, 37.79], [0.89, 7.02, 36.24], [0.89, 8.69, 36.23], [4.97, 0.38, 35.47], [4.97, 2.04, 35.47], [4.97, 7.02, 33.92], [4.97, 8.69, 33.92], [0.89, 0.38, 33.15], [0.89, 2.04, 33.15], [0.89, 7.02, 31.6], [0.89, 8.69, 31.6], [4.97, 0.38, 30.83], [4.97, 2.04, 30.84], [4.96, 7.03, 29.3], [4.97, 8.69, 29.26], [3.59, 0.39, 28.5], [3.6, 2.03, 28.54], [0.9, 7.03, 27.05], [0.89, 8.68, 26.88], [4.97, 0.5, 26.38], [4.96, 2.02, 26.3], [0.89, 2.73, 40.58], [0.89, 4.22, 40.79], [4.97, 4.79, 40.18], [4.97, 6.47, 40.13], [4.97, 2.6, 38.5], [4.97, 4.25, 38.52], [0.89, 4.79, 37.79], [0.89, 6.47, 37.79], [0.89, 2.59, 36.24], [0.89, 4.26, 36.23], [4.97, 4.81, 35.47], [4.97, 6.47, 35.47], [4.97, 2.59, 33.92], [4.97, 4.26, 33.92], [0.89, 4.81, 33.15], [0.89, 6.47, 33.15], [0.89, 2.59, 31.6], [0.89, 4.26, 31.6], [4.97, 4.81, 30.83], [4.97, 6.47, 30.84], [4.96, 2.57, 29.28], [4.96, 4.26, 29.29], [3.59, 4.81, 28.58], [3.62, 6.48, 28.54], [0.89, 2.55, 26.93], [0.88, 4.25, 27.01], [4.97, 4.91, 26.64], [4.99, 6.39, 26.24], [3.61, 7.16, 40.58], [3.61, 8.65, 40.79], [2.25, 0.36, 40.18], [2.25, 2.04, 40.13], [2.25, 7.04, 38.5], [2.25, 8.68, 38.52], [3.61, 0.36, 37.79], [3.61, 2.04, 37.79], [3.61, 7.02, 36.24], [3.61, 8.69, 36.23], [2.25, 0.38, 35.47], [2.25, 2.04, 35.47], [2.25, 7.02, 33.92], [2.25, 8.69, 33.92], [3.61, 0.38, 33.15], [3.61, 2.04, 33.15], [3.61, 7.02, 31.6], [3.61, 8.69, 31.6], [2.25, 0.38, 30.83], [2.25, 2.04, 30.84], [2.26, 7.02, 29.29], [2.25, 8.68, 29.26], [0.9, 0.4, 28.51], [0.89, 2.03, 28.55], [3.6, 7.03, 26.92], [3.61, 8.68, 26.87], [2.28, 0.49, 26.09], [2.23, 2.03, 26.27], [3.61, 2.73, 40.58], [3.61, 4.22, 40.79], [2.25, 4.79, 40.18], [2.25, 6.47, 40.13], [2.25, 2.6, 38.5], [2.25, 4.25, 38.52], [3.61, 4.79, 37.79], [3.61, 6.47, 37.79], [3.61, 2.59, 36.24], [3.61, 4.26, 36.23], [2.25, 4.81, 35.47], [2.25, 6.47, 35.47], [2.25, 2.59, 33.92], [2.25, 4.26, 33.92], [3.61, 4.81, 33.15], [3.61, 6.47, 33.15], [3.61, 2.59, 31.6], [3.61, 4.26, 31.6], [2.25, 4.81, 30.83], [2.25, 6.47, 30.84], [2.25, 2.57, 29.28], [2.25, 4.25, 29.3], [0.9, 4.8, 28.59], [0.88, 6.47, 28.58], [3.59, 2.56, 26.91], [3.6, 4.26, 26.99], [2.24, 4.86, 26.3], [2.22, 6.48, 26.35]], "relaxed_positions_A": [[4.06, 6.54, 7.62], [3.19, 8.64, 7.21], [0.12, 5.06, 8.26], [3.0, 4.48, 8.03], [2.23, 6.87, 8.9], [4.98, 2.26, 8.09], [1.89, 8.49, 8.47], [4.22, 0.77, 8.28], [1.7, 5.21, 8.88], [4.45, 3.76, 8.68], [0.09, 8.49, 8.93], [2.78, 0.88, 9.36], [1.53, 4.71, 10.57], [4.25, 3.86, 10.52], [0.11, 8.08, 10.81], [2.83, 0.8, 11.1], [5.41, 4.89, 11.42], [2.74, 3.84, 11.5], [4.89, 6.55, 11.32], [2.26, 2.24, 11.82], [1.69, 8.39, 11.5], [4.46, 0.39, 11.53], [0.4, 1.71, 12.95], [3.12, 7.16, 12.95], [0.4, 4.14, 12.95], [3.12, 4.72, 12.95], [1.82, 0.47, 14.36], [4.54, 8.4, 14.36], [4.12, 2.26, 14.41], [1.4, 6.6, 14.41], [3.6, 3.91, 14.43], [0.88, 4.95, 14.43], [3.44, 0.77, 14.96], [0.72, 8.1, 14.96], [2.04, 3.93, 15.32], [4.76, 4.94, 15.32], [3.33, 0.5, 16.73], [0.61, 8.36, 16.73], [1.93, 3.66, 17.09], [4.65, 5.2, 17.09], [1.76, 0.52, 17.62], [4.48, 8.34, 17.62], [1.25, 2.17, 17.63], [3.97, 6.69, 17.63], [3.54, 3.96, 17.68], [0.82, 4.9, 17.68], [2.24, 6.14, 19.09], [4.96, 2.73, 19.09], [2.24, 8.57, 19.09], [4.96, 0.29, 19.09], [3.69, 4.91, 20.48], [0.91, 4.05, 20.46], [0.46, 6.75, 20.66], [3.09, 2.17, 20.21], [5.39, 8.41, 20.63], [2.65, 0.56, 20.56], [5.26, 5.23, 21.16], [2.54, 3.64, 20.87], [3.87, 8.64, 21.56], [1.18, 0.44, 21.58], [5.26, 4.93, 23.04], [2.6, 3.67, 22.59], [3.57, 8.19, 23.29], [0.85, 0.73, 23.36], [3.46, 4.92, 23.49], [1.12, 3.69, 23.59], [3.04, 6.55, 23.18], [0.24, 2.29, 23.49], [5.12, 8.44, 23.98], [2.27, 0.09, 24.24], [1.07, 6.75, 24.43], [2.16, 4.57, 24.73], [0.89, 7.16, 40.61], [0.89, 8.65, 40.81], [4.98, 0.35, 40.2], [4.97, 2.04, 40.15], [4.98, 7.03, 38.53], [4.97, 8.68, 38.55], [0.89, 0.36, 37.81], [0.89, 2.04, 37.81], [0.89, 7.02, 36.26], [0.9, 8.68, 36.25], [4.98, 0.37, 35.49], [4.98, 2.04, 35.49], [4.98, 7.02, 33.94], [4.98, 8.68, 33.94], [0.89, 0.37, 33.17], [0.9, 2.04, 33.18], [0.89, 7.02, 31.63], [0.9, 8.68, 31.62], [4.98, 0.37, 30.86], [4.98, 2.04, 30.86], [4.97, 7.02, 29.32], [4.98, 8.69, 29.27], [3.6, 0.39, 28.52], [3.61, 2.03, 28.56], [0.91, 7.02, 27.06], [0.9, 8.67, 26.89], [4.98, 0.5, 26.39], [4.97, 2.01, 26.31], [0.89, 2.73, 40.61], [0.89, 4.22, 40.81], [4.98, 4.78, 40.2], [4.97, 6.47, 40.15], [4.98, 2.6, 38.53], [4.97, 4.25, 38.55], [0.89, 4.79, 37.81], [0.89, 6.47, 37.81], [0.89, 2.59, 36.26], [0.9, 4.25, 36.25], [4.98, 4.8, 35.49], [4.98, 6.47, 35.49], [4.98, 2.59, 33.94], [4.98, 4.25, 33.94], [0.89, 4.8, 33.17], [0.9, 6.47, 33.18], [0.89, 2.59, 31.63], [0.9, 4.25, 31.62], [4.98, 4.8, 30.86], [4.98, 6.47, 30.86], [4.97, 2.56, 29.3], [4.97, 4.25, 29.31], [3.6, 4.8, 28.58], [3.63, 6.47, 28.55], [0.9, 2.54, 26.93], [0.89, 4.25, 27.02], [4.98, 4.91, 26.63], [5.0, 6.39, 26.25], [3.61, 7.16, 40.61], [3.62, 8.65, 40.81], [2.25, 0.35, 40.2], [2.25, 2.04, 40.15], [2.25, 7.03, 38.53], [2.25, 8.68, 38.55], [3.61, 0.36, 37.81], [3.62, 2.04, 37.81], [3.62, 7.02, 36.26], [3.62, 8.68, 36.25], [2.26, 0.37, 35.49], [2.26, 2.04, 35.49], [2.25, 7.02, 33.94], [2.26, 8.68, 33.94], [3.62, 0.37, 33.17], [3.62, 2.04, 33.18], [3.62, 7.02, 31.63], [3.62, 8.68, 31.62], [2.26, 0.37, 30.86], [2.26, 2.04, 30.86], [2.27, 7.02, 29.31], [2.26, 8.68, 29.28], [0.91, 0.39, 28.52], [0.9, 2.03, 28.57], [3.61, 7.02, 26.93], [3.62, 8.68, 26.88], [2.29, 0.49, 26.12], [2.25, 2.03, 26.27], [3.61, 2.73, 40.61], [3.62, 4.22, 40.81], [2.25, 4.78, 40.2], [2.25, 6.47, 40.15], [2.25, 2.6, 38.53], [2.25, 4.25, 38.55], [3.61, 4.79, 37.81], [3.62, 6.47, 37.81], [3.62, 2.59, 36.26], [3.62, 4.25, 36.25], [2.26, 4.8, 35.49], [2.26, 6.47, 35.49], [2.25, 2.59, 33.94], [2.26, 4.25, 33.94], [3.62, 4.8, 33.17], [3.62, 6.47, 33.18], [3.62, 2.59, 31.63], [3.62, 4.25, 31.62], [2.26, 4.8, 30.86], [2.26, 6.47, 30.86], [2.26, 2.56, 29.3], [2.26, 4.25, 29.32], [0.91, 4.79, 28.6], [0.89, 6.47, 28.59], [3.6, 2.55, 26.91], [3.61, 4.26, 26.99], [2.24, 4.86, 26.3], [2.24, 6.48, 26.35]], "largest_force_eV_per_A": 0.014}, "notes_on_the_results": {"warnings": ["CaAl₄O₇'s bare levels, and so the dipole, are those of its partly filled plane, and may be far from a real surface's. So may the line-up, where the crystals hardly bond."]}, "run_times": ["structure search with the learned potential PET-MAD and D3 (184 atoms): 408 s on 16 vCPUs (AMD EPYC).", "r²SCAN+rVV10 potentials and edges of a bulk crystal in our DFT code, 2 runs (4 to 24 atoms): 3 to 5 s each on 16 vCPUs (AMD EPYC).", "HSE06 band edges of a bulk crystal in our DFT code, 2 runs (4 to 24 atoms): 4 to 12 s each on 16 vCPUs (AMD EPYC).", "r²SCAN+rVV10 relaxation of a slab in our DFT code, 3 runs (72 to 184 atoms): 41 to 220 s each on 16 vCPUs (AMD EPYC).", "r²SCAN+rVV10 single point of a slab in our DFT code, 3 runs (72 to 184 atoms): 32 to 164 s each on 16 vCPUs (AMD EPYC, Intel Xeon)."]}